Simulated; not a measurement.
{"formula": "Zr3MnIr2", "space_group": "P4/mmm", "property": "orbital make-up of the electronic states", "method": {"name": "r²SCAN, with Löwdin's projections of the states", "program": "our DFT code", "known_error": "In our tests on 61 crystals, our DFT code and VASP agreed within 0.05 eV on a centre and 1 point on a share nine times in ten, but another choice of orbitals often changes a share by 10 to 60% of itself, and typically moves a centre by 0.1 eV, or by 0.3 for an early metal's d and 0.7 for a metal's p."}, "notes": ["Our DFT code projects the states on free atoms' orbitals, made orthogonal by Löwdin's method, and our own script averages over energy, so counts and shares are approximate.", "A shell's centre is the mean energy of the middle 80% of its filled states, over all its element's atoms, and its marks are the means around their 10% and 90% points. Its count includes its share of the bonds, so a formally empty shell has one too.", "Energies are from the Fermi level, and states are counted down to −12 eV, or −17 for Zr 4d. A shell may have gaps between its marks, so its centre is a mean and needn't be a level. Weight in a distant band can pull a mark far out, and the centre too.", "Densities of states are of both spins, and are converged to about 5%, except beside narrow peaks and in dips. Those at the Fermi level are averaged over about 0.1 eV, so beside a steep edge they take in its tail.", "The rest of the states lies in shells that aren't named, such as most elements' outer s, or in no orbital, as between the atoms. Most metals' empty p shells aren't projected on, so their neighbours' counts and shares take in part of that weight.", "These states are calculated without spin–orbit coupling, which would split Ir 5d.", "The remaining notes are on the crystal's structure and ground state.", "r²SCAN can give a metal moments that are too large, or that the real one lacks, and can choose the wrong order."], "structure": {"cell": {"a": 3.291, "c": 10.049}, "sites": [["Zr", "1a", 0, 0, 0], ["Zr", "2g", 0, 0, 0.326], ["Mn", "1d", 0.5, 0.5, 0.5], ["Ir", "2h", 0.5, 0.5, 0.1588]], "relaxed_in": "r²SCAN", "starting_structure": "a guess, made by putting other elements into a known structure and scaling its cell"}, "values": {"filled_shells": {"Zr 4d": {"electrons_per_atom": 3.0, "centre_eV": -2.82, "lower_mark_eV": -5.1, "upper_mark_eV": -0.5}, "Mn 3d": {"electrons_per_atom": 5.6, "centre_eV": -2.54, "lower_mark_eV": -3.6, "upper_mark_eV": -0.7}, "Ir 5d": {"electrons_per_atom": 8.0, "centre_eV": -3.47, "lower_mark_eV": -4.9, "upper_mark_eV": -1.6}}, "states_at_the_fermi_level_per_eV_per_atom": 0.6, "mean_states_per_eV_per_atom_in_ranges_from_the_fermi_level": {"−1.5 to 0 eV": 0.64, "−0.3 to 0 eV": 0.64, "0 to 0.3 eV": 0.69, "0 to 1.5 eV": 1.06}, "shares_at_the_fermi_level_percent": {"Zr 4d": 43, "Ir 5d": 26, "Mn 3d": 13, "the rest": 19}, "states_at_the_fermi_level_per_eV_per_atom_of_its_element": {"Zr 4d": 0.51, "Mn 3d": 0.47, "Ir 5d": 0.46}}, "ground_state": {"method": "r²SCAN", "program": "our DFT code", "energy_above_hull_meV_per_atom": 119, "magnetic_order": "antiferromagnetic"}, "notes_on_the_results": {"notes": ["Within 1.5 eV of the Fermi level the density of states, per eV and atom and averaged over about 0.1 eV, is highest (1.39) at +1.10 eV. Within 1.5 eV of the Fermi level it is lowest (0.30) at −1.10 eV."]}, "run_times": {"this_property": ["Our DFT code, r²SCAN single point with density of states, 2 runs (12 atoms, 1,600-point k-mesh for the density of states, spin-polarised): 37 s (363 k-points) and 51 s (768 k-points) on 16 vCPUs (AMD EPYC)."]}}